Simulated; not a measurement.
{"subject": "Segregation of Ta to the Σ3 (111)[1-10] symmetric tilt boundary of Ir (fcc)", "series": ["Guests at the Σ3 (111)[1-10] symmetric tilt boundary of Ir (fcc), in which the guest changes", "Ta at the grain boundaries of Ir (fcc), in which the boundary changes", "Ta at the Σ3 (111)[1-10] symmetric tilt boundary of fcc metals, in which the host changes"], "method": "Plane-wave PAW r²SCAN, at a cutoff of 570 eV, with no spin–orbit coupling, zero-point energy or entropy. The periodic cell has 144 sites and one guest for every 0.77 nm² of the boundary, 9.4 Å from its images. Its size is fixed, and its second boundary, whose atoms are held, is 13.3 Å away. The learned potential PET-MAD proposed forms at the boundary from 15 starts. r²SCAN relaxed 2 of those forms, mostly the likeliest to be lowest. The perfect crystal, in a cell of 108 sites, was searched likewise. The starts had the guest both on sites and in holes, and an atom that it replaces goes to the perfect crystal. A guest beside a vacancy wasn't tried, and a large one may lie lower there. Relaxations ran to 0.015 eV/Å, looser than the program's default, on 6 k-points with a Gaussian smearing of 0.25 eV. Each energy is a single point on 30 k-points, at a smearing of 0.15 eV, with a search for lower electronic states, extrapolated to no smearing. In those the program solves a few k-points and interpolates to the rest, which isn't its default, and the search's trials take a coarser mesh. The other cells' meshes are about as dense. The other methods are such single points on r²SCAN's lowest structures, scaled to their own volume of Ir: PBEsol (330 eV, lengths × 0.9959) and RPBE (330 eV, lengths × 1.011). Neighbours are an element's atoms up to 1.25 times as far as its nearest. A segregation energy is a form's energy less that of the guest's lowest form in the perfect crystal, so a negative one means that the boundary binds it. Whether the guest would dissolve or precipitate isn't tested.", "known_errors": "In our tests on 14 cases in metals, twice the area moved the lowest segregation energy by 0.04 eV on average (6% of the mean size, and at most 0.20 eV), and the change in the work of separation by 0.05 eV on average (5% of the mean size, and at most 0.39 eV). Harder searches on other potentials found a form over 0.05 eV lower, in the bulk or at the boundary, in none of 40 random cases, and on the faces in 1 of 40.", "lab_check": "This sort missed its lab check, of segregation energies in metals. Differences between guests' enthalpies in one metal were off by 0.43 eV, or 139% of their measured size. The median of three of our higher-energy boundaries stood for a polycrystal. Ours is the lowest site's energy at 0 K, while a measurement is made hot, and averages over many sites.", "clean_boundary": {"method": "r²SCAN", "crystal": "fcc", "sigma": 3, "disorientation_deg": 60.0, "excess_volume_A": 0.0, "work_of_separation_J_m2": 4.87, "roomiest_hole_radius_A": 1.93, "roomiest_hole_radius_in_the_bulk_A": 1.92, "repeat_in_coincidence_cells": 1, "found_by": "A search of 3,887 trials on interatomic potentials, ranked by the learned PET-MAD, varied the grains' slide, the boundary's number of atoms and its repeat, at the crystal's composition. r²SCAN relaxed the lowest candidates, and this is the lowest of those that ended soundly, or the simplest that ties with it."}, "in_the_perfect_crystal": [{"form": "in place of Ir", "r²SCAN": {"site_without_the_guest": {"neighbours": "12 Ir at a mean 2.72 Å", "Voronoi_volume_A3": 14.2}, "guest_to_neighbours_A": {"Ir": [2.72, 2.72, 2.72, 2.72, 2.72, 2.72, 2.72, 2.72, 2.72, 2.72, 2.72, 2.72]}, "guest_Voronoi_volume_A3": 14.2, "largest_move_of_the_host_A": 0.03, "guest_Bader_charge_e": 1.77}}], "at_the_boundary": [{"form": "in place of Ir, 2.2 Å from the plane", "such_places_per_nm2": 31.24, "r²SCAN": {"site_without_the_guest": {"neighbours": "12 Ir at a mean 2.72 Å", "Voronoi_volume_A3": 14.2}, "guest_to_neighbours_A": {"Ir": [2.71, 2.71, 2.71, 2.71, 2.71, 2.71, 2.71, 2.71, 2.71, 2.74, 2.74, 2.74]}, "guest_Voronoi_volume_A3": 14.2, "largest_move_of_the_host_A": 0.03, "guest_Bader_charge_e": 1.77, "segregation_energy_eV": -0.11}}, {"form": "in place of Ir, on the plane", "such_places_per_nm2": 15.62, "r²SCAN": {"site_without_the_guest": {"neighbours": "12 Ir at a mean 2.73 Å", "Voronoi_volume_A3": 14.3}, "guest_to_neighbours_A": {"Ir": [2.71, 2.71, 2.71, 2.71, 2.71, 2.71, 2.73, 2.73, 2.73, 2.73, 2.73, 2.73]}, "guest_Voronoi_volume_A3": 14.2, "largest_move_of_the_host_A": 0.04, "guest_Bader_charge_e": 1.75, "segregation_energy_eV": -0.05}}], "lowest_form": {"segregation_energy_eV": {"r²SCAN": -0.11, "PBEsol": -0.11, "RPBE": -0.1}, "agreement": "The methods agree on the sign. In r²SCAN, PBEsol and RPBE the boundary binds the guest. They span 0.01 eV, or 9% of the largest."}, "cohesion": {"method": "The cell is parted at the weakest cut that was found for the clean boundary (others may be as weak) by 13 Å of vacuum, with a dipole correction, and relaxed. The change in the work of separation is the guest's energy on the faces less that in its lowest form at the boundary (Rice and Wang's measure), so a positive one strengthens it and a negative one embrittles it. This is ideal brittle parting, with no plasticity, and it matters only as far as the guest gathers there. r²SCAN relaxed 2 of the potential's forms on the faces.", "lab_check": "This sort passed its lab check, of the sign of a guest's effect on cohesion in metals. Most of those measurements are loose, and the size of the change is unchecked.", "with_the_guest_in_its_lowest_form_on_or_just_under_either_face": {"form": "in place of Ir, 2.1 Å beneath the outermost plane of a face", "r²SCAN": {"site_without_the_guest": {"neighbours": "12 Ir at a mean 2.70 Å", "Voronoi_volume_A3": 14.0}, "guest_to_neighbours_A": {"Ir": [2.65, 2.65, 2.65, 2.7, 2.7, 2.71, 2.71, 2.71, 2.71, 2.77, 2.77, 2.77]}, "guest_Voronoi_volume_A3": 14.0, "largest_move_of_the_host_A": 0.04, "guest_Bader_charge_e": 1.81, "change_in_work_function_eV": -0.07, "segregation_energy_eV": -0.44}, "change_in_work_of_separation_eV_per_guest": {"r²SCAN": -0.33, "PBEsol": -0.28, "RPBE": -0.29}, "at_this_coverage": {"r²SCAN": {"J_m2": -0.07, "percent_of_the_clean_work": -1.4}}, "agreement": "The methods agree on the sign. In r²SCAN, PBEsol and RPBE it lowers the work of separation of the boundary. They span 0.05 eV, or 15% of the largest."}, "with_the_guest_left_where_that_cut_finds_it": "the same form"}, "structure": {"about": "The lowest form at the boundary, relaxed in r²SCAN, in Å, from the guest outwards. The boundary is normal to z.", "cell": [[8.156, -4.709, 0.0], [8.156, 4.709, 0.0], [0.0, 0.0, 26.646]], "atoms": "Ta 0.00 0.00 0.00; Ir 1.35 -2.35 -0.04; Ir 2.71 0.00 -0.04; Ir -1.35 -2.35 -0.04; Ir 1.35 2.35 -0.04; Ir -2.71 0.00 -0.04; Ir -1.35 2.35 -0.04; Ir 1.38 -0.80 2.20; Ir 0.00 1.60 2.20; Ir -1.38 -0.80 2.20; Ir 0.00 -1.57 -2.25; Ir 1.36 0.79 -2.25; Ir -1.36 0.78 -2.25; Ir -2.72 1.57 2.19; Ir 0.00 -3.14 2.20; Ir 2.72 1.57 2.20; Ir 2.72 -1.57 -2.25; Ir -2.72 -1.57 -2.25; Ir 0.00 3.14 -2.25; Ir 0.00 0.00 4.41; Ir -4.08 -0.78 2.19; Ir 4.08 -0.78 2.19; Ir 0.00 -4.71 -0.04; Ir 4.08 2.36 -0.04; Ir 4.08 -2.35 -0.04; Ir 1.36 -3.93 -2.25; Ir 4.08 0.79 -2.25; Ir -4.08 0.79 -2.25; Ir -1.36 -0.78 -4.47; Ir 0.00 1.57 -4.47; Ir 1.36 -0.78 -4.47; Ir 2.72 0.01 4.43; Ir 1.35 -2.36 4.43; Ir -1.37 2.35 4.43; Ir -2.72 0.01 4.43; Ir -1.36 -2.36 4.43; Ir 1.37 2.35 4.43; Ir 5.44 0.00 -0.04; Ir -5.44 0.00 -0.04; Ir 0.00 -3.15 -4.50; Ir 2.73 1.58 -4.50; Ir -2.73 1.58 -4.50; Ir -5.44 1.57 2.19; Ir 5.44 1.57 2.19; Ir 5.43 -1.57 -2.25; Ir -5.44 -1.57 -2.25; Ir 2.71 -3.14 -4.47; Ir 4.07 -0.78 -4.47; Ir -2.72 -3.14 -4.47; Ir 1.36 3.92 -4.47; Ir -4.08 -0.78 -4.47; Ir -1.36 3.92 -4.47; Ir -4.08 -2.35 4.43; Ir 4.08 -2.35 4.43; Ir 0.00 4.71 4.43; Ir 0.00 0.00 -6.69; Ir 0.00 -1.57 6.63; Ir 1.36 0.79 6.63; Ir -1.36 0.79 6.63; Ir 5.44 0.00 4.42; Ir -5.44 0.00 4.42; Ir -6.79 -0.78 2.19; Ir 6.79 -0.78 2.19; Ir 6.80 0.78 -2.25; Ir 1.36 -2.35 -6.70; Ir 2.72 0.00 -6.70; Ir -1.36 -2.35 -6.70; Ir 1.36 2.36 -6.70; Ir -2.72 0.00 -6.70; Ir -1.36 2.36 -6.70; Ir 2.72 -1.57 6.63; Ir -2.72 -1.57 6.63; Ir 0.00 3.14 6.63; Ir 1.36 -3.93 6.63; Ir 4.08 0.79 6.63; Ir -4.08 0.79 6.64; Ir 4.08 -2.35 -6.70; Ir 0.00 -4.71 -6.70; Ir 4.08 2.36 -6.70; Ir 5.44 0.00 -6.70; Ir -5.44 0.00 -6.70; Ir 5.43 -1.57 6.64; Ir -5.44 -1.57 6.64; Ir 1.36 -0.78 8.85; Ir -1.36 -0.78 8.85; Ir 0.00 1.57 8.85; Ir 0.00 -1.57 -8.90; Ir 1.36 0.79 -8.90; Ir -1.36 0.79 -8.90; Ir 0.00 -3.14 8.86; Ir 2.72 1.57 8.86; Ir -2.72 1.57 8.86; Ir 2.72 -1.57 -8.90; Ir -2.72 -1.57 -8.90; Ir 0.00 3.14 -8.90; Ir 6.80 0.78 6.64; Ir 2.72 -3.14 8.85; Ir 4.08 -0.78 8.85; Ir -4.08 -0.78 8.85; Ir 1.36 -3.92 -8.91; Ir 4.08 0.79 -8.91; Ir -4.08 0.79 -8.91; Ir 5.44 1.57 8.85; Ir 5.43 -1.57 -8.91; Ir -5.44 -1.57 -8.91; Ir 0.00 0.00 11.08; Ir 6.80 -0.78 8.85; Ir -6.80 -0.78 8.85; Ir 6.80 0.78 -8.91; Ir 1.36 -0.78 -11.13; Ir -1.36 -0.78 -11.13; Ir 0.00 1.57 -11.13; Ir 1.36 -2.35 11.08; Ir 2.72 0.00 11.08; Ir -1.36 -2.35 11.08; Ir 1.36 2.36 11.08; Ir -2.72 0.00 11.08; Ir -1.36 2.35 11.08; Ir 0.00 -3.14 -11.13; Ir 2.72 1.57 -11.13; Ir -2.72 1.57 -11.13; Ir 4.08 -0.78 -11.13; Ir 2.72 -3.14 -11.13; Ir -2.72 -3.14 -11.13; Ir 1.36 3.93 -11.13; Ir -4.08 -0.78 -11.13; Ir 4.08 -2.35 11.08; Ir 0.00 -4.71 11.08; Ir 4.08 2.36 11.08; Ir 5.44 0.00 11.08; Ir -5.44 0.00 11.08; Ir 6.79 -0.78 -11.13; Ir 0.00 -1.57 13.28; Ir 1.36 0.79 13.28; Ir -1.36 0.79 13.28; Ir 2.72 -1.57 13.28; Ir 0.00 3.14 13.28; Ir -2.72 -1.57 13.28; Ir 1.36 -3.92 13.28; Ir 4.08 0.79 13.28; Ir -1.36 -3.92 13.28; Ir -4.08 0.79 13.28; Ir 5.43 -1.57 13.28; Ir -5.44 -1.57 13.28"}, "run_times": ["relaxations with the learned potential PET-MAD, which propose the guest's sites, 3 runs (108 to 144 atoms): 126 to 173 s each on 16 vCPUs (AMD EPYC, Intel Xeon).", "r²SCAN relaxation, 4 runs (108 to 109 atoms): 135 to 554 s each on 8 vCPUs (AMD EPYC).", "r²SCAN single point, with a search for lower electronic states, in the DFT code, 2 runs (108 to 144 atoms): 302 to 1,746 s each on 16 vCPUs (AMD EPYC).", "r²SCAN single point, with a search for lower electronic states, in the DFT code, 2 runs (108 to 144 atoms): 43 to 113 s each on one H200.", "PBEsol stresses of the perfect crystal, for its lattice, in the DFT code (1 atoms): 5 s on 16 vCPUs (AMD EPYC).", "PBEsol single point, with a search for lower electronic states, in the DFT code, 2 runs (108 atoms): 139 to 247 s each on 8 vCPUs (AMD EPYC).", "RPBE stresses of the perfect crystal, for its lattice, in the DFT code (1 atoms): 5 s on 16 vCPUs (AMD EPYC).", "RPBE single point, with a search for lower electronic states, in the DFT code, 2 runs (108 atoms): 145 to 292 s each on 8 vCPUs (AMD EPYC).", "r²SCAN relaxation, 8 runs (144 atoms): 202 to 852 s each on 16 vCPUs (AMD EPYC, Intel Xeon).", "r²SCAN single point, with a search for lower electronic states, in the DFT code, 3 runs (144 atoms): 66 to 137 s each on one H100.", "PBEsol single point, with a search for lower electronic states, in the DFT code, 2 runs (144 atoms): 31 to 36 s each on one H100.", "PBEsol single point, with a search for lower electronic states, in the DFT code, 2 runs (144 atoms): 25 to 39 s each on one H200.", "RPBE single point, with a search for lower electronic states, in the DFT code, 2 runs (144 atoms): 29 to 38 s each on one H100.", "RPBE single point, with a search for lower electronic states, in the DFT code, 2 runs (144 atoms): 25 to 37 s each on one H200."]}